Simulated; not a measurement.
{"series": "Diffusion of Mo along the Σ9 (114)[1-10] symmetric tilt boundary of metals", "what_changes": "the host", "about": "These values are gathered from the members' own records, and the series may have further members that aren't given here. A pair of members is compared in the methods that have both. The methods disagree on it if two put it in opposite orders, each by more than any stated margin, and it's otherwise too close to tell if one is within that margin. Signs are counted likewise. A percentage is null where the mean size is within the margin. Agreement between methods doesn't show that they're right.", "quantities": [{"quantity": "activation energy in the easiest direction, in eV", "methods_and_checks": ["r²SCAN forms and saddles in the DFT code, from a learned potential's search, with the other methods as single points on those structures, scaled to their own lattices. They're at 0 K, with one defect in a small periodic cell. Each activation energy counts from the lowest state in its own cell, so a boundary that binds the mover can have a higher one than the crystal and still carry more. H, B, C, N and O were made to travel only as interstitials. This sort missed its lab check, of activation energies in metals. Differences between guests in one metal were off by 0.41 eV, or 148% of their measured size. Differences between metals' self-diffusion were off by 0.50 eV, or 54% of their measured size. Most guests' measurements are of the triple product, which includes segregation, and were compared with the route's top over the guest in the perfect crystal. The median of three of our higher-energy boundaries stood for a polycrystal. Each was taken in its easiest direction, though a real polycrystal needs the harder ones too."], "members": [{"member": "Rh (fcc)", "r²SCAN": 2.72, "PBEsol": 2.97, "RPBE": 2.5}, {"member": "W (bcc)", "r²SCAN": 2.75, "PBEsol": 2.67, "RPBE": 2.62}, {"member": "Ir (fcc)", "r²SCAN": 2.84, "PBEsol": 3.13, "RPBE": 2.66}], "agreement": {"margin": 0.05, "all methods": {"on_each_member's_sign": {"agree": 3, "disagree": 0}, "on_each_pair's_order": {"agree": 1, "disagree": 1, "too_close_to_tell": 1}}, "PBEsol against r²SCAN": {"on_each_member's_sign": {"agree": 3, "disagree": 0}, "on_each_pair's_order": {"agree": 2, "disagree": 0, "too_close_to_tell": 1}, "mean_difference": 0.153, "mean_absolute_difference_as_percent_of_the_mean_size": 7.5, "mean_absolute_difference_in_changes_between_members_as_percent_of_their_mean_size": 308.3}, "RPBE against r²SCAN": {"on_each_member's_sign": {"agree": 3, "disagree": 0}, "on_each_pair's_order": {"agree": 1, "disagree": 0, "too_close_to_tell": 2}, "mean_difference": -0.177, "mean_absolute_difference_as_percent_of_the_mean_size": 6.4, "mean_absolute_difference_in_changes_between_members_as_percent_of_their_mean_size": 75.0}}}, {"quantity": "segregation energy of the lowest state, in eV (negative where it's bound)", "methods_and_checks": ["r²SCAN forms and saddles in the DFT code, from a learned potential's search, with the other methods as single points on those structures, scaled to their own lattices. They're at 0 K, with one defect in a small periodic cell. Each activation energy counts from the lowest state in its own cell, so a boundary that binds the mover can have a higher one than the crystal and still carry more. H, B, C, N and O were made to travel only as interstitials. This sort missed its lab check, of activation energies in metals. Differences between guests in one metal were off by 0.41 eV, or 148% of their measured size. Differences between metals' self-diffusion were off by 0.50 eV, or 54% of their measured size. Most guests' measurements are of the triple product, which includes segregation, and were compared with the route's top over the guest in the perfect crystal. The median of three of our higher-energy boundaries stood for a polycrystal. Each was taken in its easiest direction, though a real polycrystal needs the harder ones too."], "members": [{"member": "Rh (fcc)", "r²SCAN": -0.21, "PBEsol": -0.21, "RPBE": -0.17}, {"member": "W (bcc)", "r²SCAN": -0.2, "PBEsol": -0.16, "RPBE": -0.18}, {"member": "Ir (fcc)", "r²SCAN": -0.34, "PBEsol": -0.41, "RPBE": -0.32}], "agreement": {"margin": 0.05, "all methods": {"on_each_member's_sign": {"agree": 3, "disagree": 0}, "on_each_pair's_order": {"agree": 2, "disagree": 0, "too_close_to_tell": 1}}, "PBEsol against r²SCAN": {"on_each_member's_sign": {"agree": 3, "disagree": 0}, "on_each_pair's_order": {"agree": 2, "disagree": 0, "too_close_to_tell": 1}, "mean_difference": -0.01, "mean_absolute_difference_as_percent_of_the_mean_size": 14.7, "mean_absolute_difference_in_changes_between_members_as_percent_of_their_mean_size": 78.6}, "RPBE against r²SCAN": {"on_each_member's_sign": {"agree": 3, "disagree": 0}, "on_each_pair's_order": {"agree": 2, "disagree": 0, "too_close_to_tell": 1}, "mean_difference": 0.0267, "mean_absolute_difference_as_percent_of_the_mean_size": 10.7, "mean_absolute_difference_in_changes_between_members_as_percent_of_their_mean_size": 14.3}}}, {"quantity": "activation energy in the easiest direction less the perfect crystal's, in eV", "methods_and_checks": ["r²SCAN forms and saddles in the DFT code, from a learned potential's search, with the other methods as single points on those structures, scaled to their own lattices. They're at 0 K, with one defect in a small periodic cell. Each activation energy counts from the lowest state in its own cell, so a boundary that binds the mover can have a higher one than the crystal and still carry more. H, B, C, N and O were made to travel only as interstitials. This sort missed its lab check, of activation energies in metals. Differences between guests in one metal were off by 0.41 eV, or 148% of their measured size. Differences between metals' self-diffusion were off by 0.50 eV, or 54% of their measured size. Most guests' measurements are of the triple product, which includes segregation, and were compared with the route's top over the guest in the perfect crystal. The median of three of our higher-energy boundaries stood for a polycrystal. Each was taken in its easiest direction, though a real polycrystal needs the harder ones too."], "members": [{"member": "Rh (fcc)", "r²SCAN": -1.21, "PBEsol": -1.26, "RPBE": -1.18}, {"member": "W (bcc)", "r²SCAN": -2.67, "PBEsol": -2.43, "RPBE": -2.2}, {"member": "Ir (fcc)", "r²SCAN": -1.79, "PBEsol": -1.83, "RPBE": -1.71}], "agreement": {"margin": 0.05, "all methods": {"on_each_member's_sign": {"agree": 3, "disagree": 0}, "on_each_pair's_order": {"agree": 3, "disagree": 0}}, "PBEsol against r²SCAN": {"on_each_member's_sign": {"agree": 3, "disagree": 0}, "on_each_pair's_order": {"agree": 3, "disagree": 0}, "mean_difference": 0.05, "mean_absolute_difference_as_percent_of_the_mean_size": 5.8, "mean_absolute_difference_in_changes_between_members_as_percent_of_their_mean_size": 19.9}, "RPBE against r²SCAN": {"on_each_member's_sign": {"agree": 3, "disagree": 0}, "on_each_pair's_order": {"agree": 3, "disagree": 0}, "mean_difference": 0.193, "mean_absolute_difference_as_percent_of_the_mean_size": 10.2, "mean_absolute_difference_in_changes_between_members_as_percent_of_their_mean_size": 30.1}}}, {"quantity": "activation energy of that mover's dilute flux in the easiest direction less the perfect crystal's, in eV (with the segregation energy counted)", "methods_and_checks": ["r²SCAN forms and saddles in the DFT code, from a learned potential's search, with the other methods as single points on those structures, scaled to their own lattices. They're at 0 K, with one defect in a small periodic cell. Each activation energy counts from the lowest state in its own cell, so a boundary that binds the mover can have a higher one than the crystal and still carry more. H, B, C, N and O were made to travel only as interstitials. This sort missed its lab check, of activation energies in metals. Differences between guests in one metal were off by 0.41 eV, or 148% of their measured size. Differences between metals' self-diffusion were off by 0.50 eV, or 54% of their measured size. Most guests' measurements are of the triple product, which includes segregation, and were compared with the route's top over the guest in the perfect crystal. The median of three of our higher-energy boundaries stood for a polycrystal. Each was taken in its easiest direction, though a real polycrystal needs the harder ones too."], "members": [{"member": "Rh (fcc)", "r²SCAN": -1.42, "PBEsol": -1.47, "RPBE": -1.36}, {"member": "W (bcc)", "r²SCAN": -2.87, "PBEsol": -2.58, "RPBE": -2.38}, {"member": "Ir (fcc)", "r²SCAN": -2.13, "PBEsol": -2.25, "RPBE": -2.03}], "agreement": {"margin": 0.05, "all methods": {"on_each_member's_sign": {"agree": 3, "disagree": 0}, "on_each_pair's_order": {"agree": 3, "disagree": 0}}, "PBEsol against r²SCAN": {"on_each_member's_sign": {"agree": 3, "disagree": 0}, "on_each_pair's_order": {"agree": 3, "disagree": 0}, "mean_difference": 0.04, "mean_absolute_difference_as_percent_of_the_mean_size": 7.2, "mean_absolute_difference_in_changes_between_members_as_percent_of_their_mean_size": 28.3}, "RPBE against r²SCAN": {"on_each_member's_sign": {"agree": 3, "disagree": 0}, "on_each_pair's_order": {"agree": 3, "disagree": 0}, "mean_difference": 0.217, "mean_absolute_difference_as_percent_of_the_mean_size": 10.1, "mean_absolute_difference_in_changes_between_members_as_percent_of_their_mean_size": 29.7}}}]}